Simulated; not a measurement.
{"reaction": "Hf(N(CH3)2)4 + SiH2Cl2 → Hf(N(CH3)2)3(SiHCl2) + HN(CH3)2", "what": "Silylation in the gas: the SiHCl2 of SiH2Cl2 takes the place of N(CH3)2 on Hf, and that leaves with its H.", "about": "One reaction of two uncharged molecules in the gas. The first is a precursor for atomic layer or chemical vapour deposition, a fragment of one or the product of its earlier exchanges, and the other a co-reactant, etchant, by-product or radical that it may meet. Such reactions run where doses overlap, and are only analogues of those on a surface. The reaction was listed by rule, so the same pair may react faster in another way, and its molecules may never have been made. Each is taken as a monomer, though some, such as BH3 and many of Al's, dimerise. Formulas show which atoms are joined, and no multiple bonds.", "method": {"program": "PySCF 2.15.1, in Gaussian basis sets with density fitting. Elements beyond Kr have scalar-relativistic core potentials, and lighter ones no relativity.", "search": "The learned potential OrbMol-v2 searched each molecule's shapes, conformers and spins. It sought the path from random guesses with the bonds half made, and by drawing the free molecules together, and followed each saddle down on both sides. Isomers of one complex are taken to interconvert freely.", "structures": "The lowest few forms of each molecule and the lowest path's saddles were relaxed in ωB97X-D3(BJ), in def2-TZVP with def2-SVP on C and H. So were that path's intermediates, and the reactants' complex and the deepest one where the potential binds them by over 34 kJ/mol, in one whole spin. That functional also gave the harmonic vibrations (by finite differences), the dipoles, the Mayer bond orders and the Hirshfeld charges, whose free atoms are spherical, spin-restricted Hartree–Fock ones.", "energies": "Single points on those structures in def2-TZVPD, with no counterpoise correction. ωB97M-V is the main method, and each molecule has the spin that is lowest in it. Open shells are unrestricted, and so is a singlet saddle, pair's complex or molecule with a partly filled d shell, where ωB97X-D3(BJ) finds that lower. Those states were tested for stability only in that functional, from which the others start. The d⁰ molecules of Cr, Ru and Os were tested too, unless a doubt says otherwise, but are taken as open shells only where all four functionals prefer that by 8 kJ/mol or more, since exact exchange favours it. Other singlet molecules are restricted and untested. r²SCAN has no exact exchange, and usually puts barriers too low. Spin–orbit coupling is left out, but for the levels of free O, OH and halogen atoms, which are from separate first-order PBE0 runs in our DFT code.", "thermal_terms": "Ideal gases at 1 bar, of rigid rotors with unscaled harmonic vibrations, each in one conformer. The entropy of modes under about 100 cm⁻¹ is damped by Grimme's formula. All the methods share these terms.", "rates": "Transition-state theory from the free reactants over each saddle, with Eckart's tunnelling. That is in series with their meeting, as hard spheres 5 Å across, and with the products' parting, by detailed balance with such a meeting (or for a single product, with its falling apart at kT/h). They're forward rates, in the limit of high pressure, with any complex in a steady state. An error of 10 kJ/mol changes one eightfold at 300 °C. The shared entropies' error can be tenfold too, and isn't in the spread."}, "known_errors": ["Against measurements on small molecules, ωB97M-V missed three of our five marks. Its reaction enthalpies are off by 7 kJ/mol on average (8%) in 27 cases with no transition metal, which passed, and by 20 (24%) in 14 with one, which missed. Its 16 rates of abstraction are off threefold on average, which passed. Its 12 other rates are off twentyfold, and their changes between like cases by 106%, which missed. The worst are its only two of transition metals: Ti(NMe2)4 with NH3 is ten million times too slow, for no known reason, and Fe(CO)4 with H2, which changes spin, 20,000 times too fast. Its 20 activation energies are off by 7 kJ/mol (42%), which missed. In that order CCSD(T), which lacks that Ti case, is off by 6%, 16%, elevenfold, eightfold and 21%. Four more cases have no calculated rate. Nearly all the rates are of silanes and germanes, and none is of Mo, W, Ru, Rh or Ir, nor of an exchange between centres, a silylation, an addition to an oxo or a transfer of O.", "In 47 random cases with a rate, most of them small, a separate search from other random starts gave one over ten times higher in 1 (2%), by 300,000 times, and over ten times lower in 2.", "DFT refines only the potential's lowest saddle for a stage, unless that fails. "], "molecules": {"Hf(N(CH3)2)4": {"spin": "singlet", "reacting_bonds": ["Hf–N 2.05 Å, order 1.04"], "charges_e": ["Hf +0.70"], "dipole_D": 0.01, "symmetry_number": 2}, "SiH2Cl2": {"spin": "singlet", "reacting_bonds": ["H–Si 1.47 Å, order 0.94"], "dipole_D": 1.23, "symmetry_number": 2}, "Hf(N(CH3)2)3(SiHCl2)": {"spin": "singlet", "reacting_bonds": ["Hf–Si 2.73 Å, order 0.83"], "charges_e": ["Hf +0.59"], "dipole_D": 5.49, "symmetry_number": 1}, "HN(CH3)2": {"spin": "singlet", "reacting_bonds": ["H–N 1.01 Å, order 0.98"], "dipole_D": 1.07, "symmetry_number": 1}}, "reaction_enthalpy_at_298_K_kJ_mol": {"ωB97M-V": 63.3, "PW6B95-D3(BJ)": 52.4, "PBE0-D3(BJ)": 50.1, "r²SCAN-D4": 61.9, "range": "13.2 kJ/mol, 23% of their mean size", "signs": "agree"}, "of_which_zero_point_kJ_mol": 13.1, "reaction_entropy_at_298_K_J_mol_K": -2.0, "ωB97M-V_reaction_free_energy_at_1_bar_kJ_mol": {"100 °C": 63.8, "200 °C": 63.8, "300 °C": 63.8, "400 °C": 63.8}, "paths": [{"whole_spin": "singlet", "tries": 308, "path": "The lowest found. A lower one may exist.", "stages": [{"saddle_between": "the reactants' complex and an intermediate that of the reacting bonds has only the old Hf–N and the new H–N, by descents on the potential, whose saddle is like this one", "imaginary_mode_cm-1": "1042i", "enthalpy_over_the_free_reactants_at_298_K_kJ_mol": {"ωB97M-V": 66.0, "PW6B95-D3(BJ)": 58.8, "PBE0-D3(BJ)": 46.6, "r²SCAN-D4": 52.5, "range": "19.4 kJ/mol, 35% of their mean size", "signs": "agree"}, "of_which_zero_point_kJ_mol": 0.8, "entropy_at_298_K_J_mol_K": -184.0, "parting": ["Hf–N 2.18 Å, order 0.65", "H–Si 1.86 Å, order 0.76"], "forming": ["Hf–Si 4.28 Å, order 0.04", "H–N 1.31 Å, order 0.32"], "charge_on_the_first_reactants_atoms_e": 0.33, "structure_Å": "Hf 0.00 0.00 0.00; C 1.11 0.81 2.93; H 0.22 0.28 3.30; H 2.00 0.34 3.36; H 1.06 1.85 3.32; N 1.14 0.79 1.48; C 2.27 1.50 0.92; H 3.24 1.07 1.23; H 2.28 2.58 1.20; H 2.25 1.47 -0.19; C -0.32 2.84 -1.49; H 0.21 3.06 -2.44; H -1.27 3.40 -1.50; H 0.30 3.23 -0.66; N -0.54 1.42 -1.33; C -1.35 0.82 -2.38; H -1.48 -0.27 -2.21; H -2.37 1.26 -2.43; H -0.88 0.93 -3.37; C 2.06 -0.84 -2.25; H 3.01 -0.41 -1.89; H 1.50 -0.06 -2.78; H 2.29 -1.65 -2.97; N 1.25 -1.36 -1.14; C 1.98 -2.37 -0.37; H 1.34 -2.78 0.43; H 2.90 -1.96 0.08; H 2.27 -3.23 -1.02; C -2.95 -1.24 0.36; H -3.21 -0.58 -0.49; H -3.17 -2.28 0.05; H -3.60 -0.98 1.21; N -1.55 -1.09 0.70; C -1.13 -1.95 1.80; H -0.06 -1.80 2.03; H -1.27 -3.01 1.55; H -1.69 -1.72 2.73; Cl -2.61 -2.64 -3.09; Si -0.76 -3.43 -2.44; H 0.38 -2.13 -1.75; H -0.50 -4.44 -3.51; Cl -1.28 -4.67 -0.81"}, {"saddle_between": "an intermediate that of the reacting bonds has only the old Hf–N and the new H–N and the products' complex, by descents in DFT", "imaginary_mode_cm-1": "40i", "enthalpy_over_the_free_reactants_at_298_K_kJ_mol": {"ωB97M-V": 27.9, "PW6B95-D3(BJ)": 23.2, "PBE0-D3(BJ)": 32.4, "r²SCAN-D4": 44.4, "range": "21.2 kJ/mol, 66% of their mean size", "signs": "agree"}, "of_which_zero_point_kJ_mol": 20.3, "entropy_at_298_K_J_mol_K": -208.1, "parting": ["Hf–N 2.48 Å, order 0.32", "H–Si 2.50 Å, order 0.11"], "forming": ["Hf–Si 3.53 Å, order 0.13", "H–N 1.02 Å, order 0.90"], "other_bonds_between_the_two": ["Hf–Cl 2.63 Å, order 0.45"], "charge_on_the_first_reactants_atoms_e": 0.2, "structure_Å": "Hf 0.00 0.00 0.00; C -1.24 1.59 2.74; H -1.58 0.60 3.05; H -1.11 2.23 3.63; H -2.01 2.04 2.10; N 0.02 1.47 2.00; C 0.66 2.78 1.78; H 0.85 3.30 2.74; H 0.00 3.41 1.17; H 1.61 2.65 1.25; C -1.39 2.53 -0.97; H -0.98 3.56 -1.02; H -2.25 2.48 -1.67; H -1.80 2.39 0.04; N -0.39 1.53 -1.28; C 0.07 1.64 -2.65; H 0.81 0.87 -2.87; H -0.77 1.52 -3.37; H 0.53 2.63 -2.84; C 1.81 -1.49 -2.03; H 2.47 -2.30 -1.66; H 2.36 -0.55 -1.92; H 1.65 -1.66 -3.12; N 0.54 -1.46 -1.32; C -0.19 -2.69 -1.53; H -1.15 -2.67 -0.99; H 0.38 -3.57 -1.18; H -0.41 -2.85 -2.61; C -1.96 -1.66 1.70; H -1.03 -1.76 2.27; H -2.75 -1.33 2.40; H -2.24 -2.67 1.34; N -1.80 -0.73 0.60; C -3.03 -0.52 -0.13; H -2.87 0.15 -0.99; H -3.82 -0.07 0.51; H -3.44 -1.47 -0.53; Cl 1.47 -2.99 1.61; Si 1.98 -1.21 2.67; H 3.44 -1.51 2.89; H 0.65 0.91 2.58; Cl 2.51 0.07 0.78"}], "lowest_complexes_found": [{"what": "the reactants' complex", "enthalpy_over_the_free_reactants_at_298_K_kJ_mol": {"ωB97M-V": -56.3, "PW6B95-D3(BJ)": -60.3, "PBE0-D3(BJ)": -55.5, "r²SCAN-D4": -50.9, "range": "9.4 kJ/mol, 17% of their mean size", "signs": "agree"}, "entropy_at_298_K_J_mol_K": -202.5, "parting": ["Hf–N 2.24 Å, order 0.52", "H–Si 1.48 Å, order 0.94"], "forming": ["Hf–Si 3.36 Å, order 0.04", "H–N 2.43 Å, order 0.00"], "other_bonds_between_the_two": ["Hf–Cl 2.73 Å, order 0.38", "N–Si 1.95 Å, order 0.66"], "charge_on_the_first_reactants_atoms_e": 0.18}, {"what": "an intermediate that of the reacting bonds has only the old Hf–N and the new H–N", "enthalpy_over_the_free_reactants_at_298_K_kJ_mol": {"ωB97M-V": -10.7, "PW6B95-D3(BJ)": -13.1, "PBE0-D3(BJ)": 0.9, "r²SCAN-D4": 12.9, "range": "26.0 kJ/mol, 277% of their mean size", "signs": "differ"}, "entropy_at_298_K_J_mol_K": -194.7, "parting": ["Hf–N 2.45 Å, order 0.35", "H–Si 3.05 Å, order 0.00"], "forming": ["Hf–Si 3.24 Å, order 0.19", "H–N 1.02 Å, order 0.91"], "other_bonds_between_the_two": ["Hf–Cl 2.64 Å, order 0.47", "Hf–H 2.18 Å, order 0.24"], "charge_on_the_first_reactants_atoms_e": 0.17}]}], "rates": {"°C": [100, 200, 300, 400], "log10_rate_constant_cm3_per_molecule_and_s": {"ωB97M-V": [-25.2, -23.1, -21.8, -20.8], "PW6B95-D3(BJ)": [-24.1, -22.3, -21.0, -20.2], "PBE0-D3(BJ)": [-22.7, -21.2, -20.2, -19.5], "r²SCAN-D4": [-23.7, -22.1, -21.0, -20.2], "range": [2.5, 1.9, 1.6, 1.3]}, "ωB97M-V_log10_chance_per_collision": [-15.6, -13.6, -12.2, -11.3], "ωB97M-V_limited_at_300_°C_by": "a saddle", "ωB97M-V_tunnelling_factor_at_the_highest_saddle": [1.3, 1.2, 1.1, 1.1]}, "doubts": ["Some of these results are doubtful; see the notes after them."], "notes_on_the_results": {"doubts": ["On the potential the singlet saddle's descent towards the reactants stops in a strained form, about 59 kJ/mol over them. The way between the two wasn't sought, so the barrier may be higher."]}, "run_times": ["search over shapes, conformers and spins, with the learned potential OrbMol-v2, 2 runs (32 to 37 atoms): 169 to 178 s each on 16 vCPUs (AMD EPYC).", "ωB97X-D3(BJ) relaxations and vibrations, and single points in four functionals, in PySCF (37 atoms): 4,979 s on 16 vCPUs (Intel Xeon).", "search over shapes, conformers and spins, with the learned potential OrbMol-v2, 2 runs (5 to 10 atoms): 13 to 25 s each on 4 vCPUs (AMD EPYC, Intel Xeon).", "ωB97X-D3(BJ) relaxations and vibrations, and single points in four functionals, in PySCF, 2 runs (5 to 10 atoms): 66 to 95 s each on 4 vCPUs (AMD EPYC).", "ωB97X-D3(BJ) relaxations and vibrations, and single points in four functionals, in PySCF (32 atoms): 4,570 s on 32 vCPUs (AMD EPYC).", "search for a reaction's path, with the learned potential OrbMol-v2, 2 runs (42 atoms): 4,933 to 4,944 s each on 16 vCPUs (AMD EPYC).", "ωB97X-D3(BJ) saddle search and vibrations, and single points in four functionals, in PySCF, 2 runs (42 atoms): 8,480 to 35,379 s each on 32 vCPUs (AMD EPYC, Intel Xeon).", "ωB97X-D3(BJ) relaxation of a complex, its vibrations, and single points in four functionals, in PySCF, 2 runs (42 atoms): 12,141 to 14,868 s each on 32 vCPUs (AMD EPYC)."]}